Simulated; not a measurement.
{"formula": "La2P3N7", "space_group": "C2/c", "property": "effective masses", "method": {"name": "r²SCAN without spin–orbit coupling or phonons, as the bare bands' conductivity masses, averaged over each edge's carriers at 300 K", "program": "The DFT code and BoltzTraP2 26.3.1", "known_error": "In our tests against HSE06 with spin–orbit coupling, r²SCAN's mean masses were 8% off for the electrons of 12 semiconductors and 13% off for the holes of nine, which were mostly too light."}, "notes": ["A carrier's mass is the harmonic mean over directions.", "The distance to the next band is the least at one k-point, among the states within 0.1 eV of the edge.", "Coordinates of k are in the reciprocal axes of the conventional cell.", "The remaining notes are on the crystal's structure and ground state.", "The gap in r²SCAN is typically 20 to 30% too narrow, by our tests."], "structure": {"cell": {"a": 7.851, "b": 10.39, "c": 7.82, "beta": 111.1}, "sites": [["La", "8f", 0.2264, 0.042, 0.4787], ["P", "4e", 0, 0.7436, 0.25], ["P", "8f", 0.1145, 0.273, 0.1338], ["N", "4e", 0, 0.3445, 0.25], ["N", "8f", 0.0293, 0.3472, 0.9303], ["N", "8f", 0.107, 0.1212, 0.1336], ["N", "8f", 0.177, 0.163, 0.7713]], "relaxed_in": "r²SCAN", "starting_structure": "a guess, made by putting other elements into another crystal's structure, and relaxing or resizing it with learned potentials"}, "values": {"electron_mass_mₑ": 1.6, "electron_masses_by_direction_mₑ": {"at 17° from the normal to the bc plane": 1.1, "across that direction": 2.1}, "electron_density_of_states_mass_mₑ": 2.4, "effective_density_of_conduction_states_at_300_K_per_cm3": 9.1e+19, "conduction_bottom_at": "near k = (0.02, 0, −0.34)", "distance_to_the_next_conduction_band_eV": 0.0, "hole_mass_mₑ": 2.4, "hole_masses_by_direction_mₑ": {"along [101]": 1.5, "along [10−1]": 2.5, "along b": 4.8}, "hole_density_of_states_mass_mₑ": 2.9, "effective_density_of_valence_states_at_300_K_per_cm3": 1.2e+20, "valence_top_at": "zone-boundary point k = (0, 1, 0)", "distance_to_the_next_valence_band_eV": 0.01}, "ground_state": {"method": "r²SCAN", "program": "dft", "energy_above_hull_meV_per_atom": 0, "magnetic_order": "none"}, "run_times": {"this_property": ["r²SCAN single point with band energies, 6 runs (24 atoms, 36 k-points): from 11 s (bands at 60 k-points) to 27 s (bands at 320 k-points) on 16 vCPUs (AMD EPYC), summing to 2.1 min.", "r²SCAN single point with band energies (24 atoms, 36 k-points, bands at 1 k-point): 13 s on 4 vCPUs (AMD EPYC).", "BoltzTraP2, band interpolation and Boltzmann transport (24 atoms, 6 bands, 645 irreducible k-points): 26 s on 4 vCPUs (AMD EPYC).", "Together these used 36 vCPU-minutes."]}}